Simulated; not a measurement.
{"series": "Slip in diamond-cubic C", "what_changes": "the fault or slip", "about": "These values are gathered from the members' own records, and the series may have further members that aren't given here. A pair of members is compared in the methods that have both. The methods disagree on it if two put it in opposite orders, each by more than any stated margin, and it's otherwise too close to tell if one is within that margin. Signs are counted likewise. A percentage is null where the mean size is within the margin. Agreement between methods doesn't show that they're right.", "quantities": [{"quantity": "the highest energy on the straight path, in mJ/m²", "methods_and_checks": ["r²SCAN relaxed a member in the DFT code, with plane waves and PAW, and any other functional is a single point on that structure, scaled to its own volume but for HSE06 and TASK. The energy of slip hasn't been checked against measurements."], "members": [{"member": "slip by 1/2[1 -1 0] on (1 1 0)", "note": "On the straight path the crystal came apart at 0.44 and 0.50 of the vector, so the energy there is that of two constrained faces, and no barrier to slip.", "r2SCAN": 12239.0, "HSE06": 13266.0, "PBEsol": 13345.0, "LDA": 14139.0}, {"member": "slip by 1/2[1 -1 0] on (1 1 1), in the glide set", "r2SCAN": 14427.0, "HSE06": 15265.0, "PBEsol": 14287.0, "LDA": 14741.0}, {"member": "slip by 1/2[1 -1 0] on (1 1 1), in the shuffle set", "r2SCAN": 9131.0, "HSE06": 10067.0, "PBEsol": 9700.0, "LDA": 10034.0}, {"member": "slip by 1/2[1 1 0] on (0 0 1)", "note": "In HSE06 the DFT code warned of excitonic_instability. That is a numerical caution on a cell with little or no gap, and not a finding.", "r2SCAN": 15858.0, "HSE06": 17193.0, "PBEsol": 15251.0, "LDA": 15818.0}, {"member": "slip by 1/6[1 1 -2] on (1 1 1), in the glide set", "r2SCAN": 5859.0, "HSE06": 6284.0, "PBEsol": 5606.0, "LDA": 5782.0}, {"member": "slip by 1/6[1 1 -2] on (1 1 1), in the glide set, beside an intrinsic fault, as in twinning", "r2SCAN": 5997.0, "HSE06": 6432.0, "PBEsol": 5720.0, "LDA": 5905.0}], "agreement": {"margin": 5.0, "all methods": {"on_each_member's_sign": {"agree": 6, "disagree": 0}, "on_each_pair's_order": {"agree": 15, "disagree": 0}}, "HSE06 against r2SCAN": {"on_each_member's_sign": {"agree": 6, "disagree": 0}, "on_each_pair's_order": {"agree": 15, "disagree": 0}, "mean_difference": 833.0, "mean_absolute_difference_as_percent_of_the_mean_size": 7.9, "mean_absolute_difference_in_changes_between_members_as_percent_of_their_mean_size": 8.2}, "PBEsol against r2SCAN": {"on_each_member's_sign": {"agree": 6, "disagree": 0}, "on_each_pair's_order": {"agree": 15, "disagree": 0}, "mean_difference": 66.3, "mean_absolute_difference_as_percent_of_the_mean_size": 4.6, "mean_absolute_difference_in_changes_between_members_as_percent_of_their_mean_size": 14.3}, "LDA against r2SCAN": {"on_each_member's_sign": {"agree": 6, "disagree": 0}, "on_each_pair's_order": {"agree": 15, "disagree": 0}, "mean_difference": 485.0, "mean_absolute_difference_as_percent_of_the_mean_size": 5.2, "mean_absolute_difference_in_changes_between_members_as_percent_of_their_mean_size": 16.9}}}, {"quantity": "the highest energy on the path that relaxes sideways, in mJ/m²", "methods_and_checks": ["r²SCAN relaxed a member in the DFT code, with plane waves and PAW, and any other functional is a single point on that structure, scaled to its own volume but for HSE06 and TASK. The energy of slip hasn't been checked against measurements."], "members": [{"member": "slip by 1/2[1 -1 0] on (1 1 1), in the glide set", "r2SCAN": 5858.0, "HSE06": 6283.0, "PBEsol": 5605.0, "LDA": 5781.0}, {"member": "slip by 1/2[1 -1 0] on (1 1 1), in the shuffle set", "r2SCAN": 8866.0, "HSE06": 9768.0, "PBEsol": 8932.0, "LDA": 9216.0}], "agreement": {"margin": 5.0, "all methods": {"on_each_member's_sign": {"agree": 2, "disagree": 0}, "on_each_pair's_order": {"agree": 1, "disagree": 0}}, "HSE06 against r2SCAN": {"on_each_member's_sign": {"agree": 2, "disagree": 0}, "on_each_pair's_order": {"agree": 1, "disagree": 0}, "mean_difference": 664.0, "mean_absolute_difference_as_percent_of_the_mean_size": 9.0, "mean_absolute_difference_in_changes_between_members_as_percent_of_their_mean_size": 15.9}, "PBEsol against r2SCAN": {"on_each_member's_sign": {"agree": 2, "disagree": 0}, "on_each_pair's_order": {"agree": 1, "disagree": 0}, "mean_difference": -93.5, "mean_absolute_difference_as_percent_of_the_mean_size": 2.2, "mean_absolute_difference_in_changes_between_members_as_percent_of_their_mean_size": 10.6}, "LDA against r2SCAN": {"on_each_member's_sign": {"agree": 2, "disagree": 0}, "on_each_pair's_order": {"agree": 1, "disagree": 0}, "mean_difference": 136.0, "mean_absolute_difference_as_percent_of_the_mean_size": 2.9, "mean_absolute_difference_in_changes_between_members_as_percent_of_their_mean_size": 14.2}}}]}